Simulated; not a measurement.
{"property": "how strain changes a point defect's energies", "host": "4H-SiC", "formula": "SiC", "defect": "N on a site of C paired with Ti on a site of Si", "symbol": "N_C–Ti_Si", "method": "Plane-wave PAW DFT, in a supercell of 400 sites with one k-point at Γ, Gaussian smearing of 0.01 eV and no symmetry, at 0 K and without vibrations, dispersion or spin–orbit coupling. Each charge starts from its own lowest site, structure and spin, which a search of many sites, rebonded shapes and random moves had found in r²SCAN and HSE06, without strain and with an older build. HSE06 relaxed the atoms to 0.005 eV/Å without strain, and to 0.01 at each strain of the series. DD-r²SCAN and r²SCAN each moved the atoms again, without strain. Each method has its own lattice and elastic constants, and its cutoff's middle is 510 eV in HSE06, 570 eV in DD-r²SCAN and 570 eV in r²SCAN. DD-r²SCAN is a dielectric-dependent global hybrid on r²SCAN, whose 15.1% of exact exchange is the inverse of r²SCAN's optical permittivity. G₀W₀ gives only the slope of the host's gap, on r²SCAN's orbitals and lattice and among 6×6×2 k-points. Each relaxed cell was searched for lower electronic states, with an open shell's net spin held. A strained one starts from the unstrained structure and magnetic order, so another form may come lower under strain. Dipoles come from the stress less the perfect supercell's, averaged over the defect's own symmetry. Charged formation energies have Kumagai and Oba's correction, with r²SCAN's static permittivity and its slope in the strain. Their dipoles take the band edge's own slope, in place of the program's estimated offset.", "known_error": "Against measurements, and as a share of their mean size, HSE06 missed the volumes of 12 dopants in Si, Ge, GaAs and diamond by 20% on average, the pressure shifts of 16 levels in Si, Ge, GaAs and InP by 19%, and the traceless dipoles of 6 defects in Si and diamond by 26%, with every clear sign right. Most of those levels' shifts are largely the band's own. No other host was checked, and so no oxide or nitride.", "definitions": "Strain and stress are positive in tension. The conventional cell's a lies along x and its b in the plane of x and y, and tensors are listed as xx, yy, zz, yz, xz and xy. The elastic dipole is minus the formation energy's slope in the strain, with the atoms' chemical potentials fixed. The relaxation volume is that energy's slope in the pressure, where 1 Å³ is 6.24 meV/GPa. It's the crystal's change of volume at a fixed number of sites. An atom's listed neighbours are only its nearest, and may leave out bonds that are over about a tenth longer. A charged defect's values depend on where its electrons go, and have the Fermi level tied to the valence band's top unless they name the conduction band. Where a strain splits either edge, dipoles and slopes take its mean, while the series takes the highest valence state and the lowest conduction one. Under biaxial strain the crystal is a film on the named plane with a free face, and under uniaxial stress a bar along the named direction with free sides, both by linear elasticity. Slopes are for the printed orientation under each equivalent plane or direction. The series takes at each sign the one that lowers the energy most, as if the defect could turn. Each charge is oriented and turned by itself, so the difference of two charges' printed slopes needn't be a level's. The values hold only for the printed form and its copies under the host's symmetry. Any form on an unlike site or along an unlike bond (basal instead of along c, or the reverse) wasn't strained, though it can lie close in energy and have slopes of the other sign.", "notes": [], "host_crystal": {"space_group": "P6_3mc", "a_b_c_Å": {"HSE06": [3.073, 3.073, 10.056], "DD-r²SCAN": [3.069, 3.069, 10.048], "r²SCAN": [3.078, 3.078, 10.077]}, "volume_per_atom_Å3": {"HSE06": 10.28, "DD-r²SCAN": 10.25, "r²SCAN": 10.33}, "bulk_modulus_GPa": {"HSE06": 232, "DD-r²SCAN": 235, "r²SCAN": 227}, "elastic_constants_in_HSE06_GPa": {"C11": 528, "C12": 115, "C13": 57, "C33": 577, "C44": 171, "C66": 207}, "band_gap_eV": {"HSE06": 3.15, "DD-r²SCAN": 3.51, "r²SCAN": 2.61}, "gap_under_pressure_meV_per_GPa": {"HSE06": 2.3, "DD-r²SCAN": 3.0, "r²SCAN": 2.3, "G₀W₀": 4.4}, "dipole_to_add_per_unit_charge_for_the_conduction_band_in_HSE06_eV": [-2.6, -2.6, 6.8, 0.0, 0.0, 0.0]}, "states": [{"charge": 1, "net_spin_μB": 0, "structure_in_HSE06": {"point_group_within_0.1_Å": "m", "in_words": "One Ti has 3 C at 1.98 to 2.01 Å and 1 N at 2.02 Å, and lies on a site of Si, which in the perfect crystal has 4 neighbours at a mean 1.88 Å. One N has 3 Si at 1.86 to 1.87 Å and 1 Ti at 2.02 Å, and lies 0.20 Å from a site of C, which in the perfect crystal has 4 neighbours at a mean 1.88 Å.", "nearest_atoms_Å": ["Ti -0.83 -0.48 0.30", "N 0.83 0.48 -0.30", "Si 2.27 -0.49 0.38", "Si 0.71 2.21 0.38", "Si 0.72 0.42 -2.16", "C -0.88 -2.37 -0.26", "C -2.49 0.43 -0.26", "C -0.87 -0.50 2.31"]}, "Bader_charges_and_volumes_in_HSE06": "Ti +1.91 e and 8.4 Å³; N -2.27 e and 14.1 Å³; the perfect host's C -2.87 e and 16.3 Å³; the perfect host's Si +2.87 e and 4.3 Å³", "elastic_dipole_eV": {"HSE06": [8.2, 5.5, -4.2, -1.0, -1.7, 2.4], "DD-r²SCAN": [8.4, 5.6, -4.2, -1.0, -1.7, 2.4], "r²SCAN": [8.4, 5.7, -3.9, -1.0, -1.6, 2.3]}, "relaxation_volume_Å3": {"HSE06": 2.2, "DD-r²SCAN": 2.2, "r²SCAN": 2.4}, "relaxation_volume_with_the_Fermi_level_at_the_conduction_band_Å3": {"HSE06": 2.5, "DD-r²SCAN": 2.7, "r²SCAN": 2.7}, "slopes_of_the_formation_energy": {"meV_per_%_of_biaxial_strain": {"(0 0 1)": {"HSE06": -145, "DD-r²SCAN": -147, "r²SCAN": -148}}, "meV_per_%_of_strain_under_uniaxial_stress": {"[1 0 0], [1 1 0]": {"HSE06": -74, "DD-r²SCAN": -76, "r²SCAN": -75}, "[0 1 0]": {"HSE06": -24, "DD-r²SCAN": -25, "r²SCAN": -27}}}}, {"charge": 0, "net_spin_μB": 1, "structure_in_HSE06": {"point_group_within_0.04_Å": "m", "in_words": "One Ti has 3 C at 2.02 to 2.12 Å and 1 N at 2.09 Å, and lies 0.18 Å from a site of Si, which in the perfect crystal has 4 neighbours at a mean 1.88 Å. One N has 3 Si at 1.83 Å and 1 Ti at 2.09 Å, and lies 0.26 Å from a site of C, which in the perfect crystal has 4 neighbours at a mean 1.88 Å. The largest moments, in μB, are 0.80 on Ti.", "nearest_atoms_Å": ["Ti 0.88 0.51 0.27", "N -0.88 -0.51 -0.27", "Si -2.25 0.48 0.43", "Si -0.71 -2.18 0.43", "Si -0.72 -0.42 -2.09", "C 0.86 2.46 -0.22", "C 2.56 -0.48 -0.22", "C 0.88 0.51 2.39"]}, "Bader_charges_and_volumes_in_HSE06": "Ti +1.71 e and 9.2 Å³; N -2.34 e and 14.0 Å³", "elastic_dipole_eV": {"HSE06": [9.5, 8.3, 0.1, 1.2, 2.0, 1.1], "DD-r²SCAN": [9.7, 8.5, 0.0, 1.2, 2.0, 1.1], "r²SCAN": [9.2, 8.0, -0.4, 1.1, 2.0, 1.1]}, "relaxation_volume_Å3": {"HSE06": 4.1, "DD-r²SCAN": 4.1, "r²SCAN": 3.9}, "slopes_of_the_formation_energy": {"meV_per_%_of_biaxial_strain": {"(0 0 1)": {"HSE06": -178, "DD-r²SCAN": -182, "r²SCAN": -172}}, "meV_per_%_of_strain_under_uniaxial_stress": {"[1 0 0], [1 1 0]": {"HSE06": -78, "DD-r²SCAN": -80, "r²SCAN": -76}, "[0 1 0]": {"HSE06": -56, "DD-r²SCAN": -57, "r²SCAN": -54}}}}], "levels": [{"transition": "(+1/0)", "above_the_valence_band_eV": {"HSE06": 2.18, "DD-r²SCAN": 2.33, "r²SCAN": 1.96}, "growth_of_its_distance_from_the_valence_band_meV_per_GPa": {"HSE06": 12, "DD-r²SCAN": 12, "r²SCAN": 10}, "growth_of_its_distance_from_the_conduction_band_meV_per_GPa": {"HSE06": -10, "DD-r²SCAN": -9, "r²SCAN": -7}}], "agreement_of_the_methods": "Each of the defect's volumes and slopes has 3 methods. Of the 11 that aren't close to zero, they agree on every sign, and their range is a median 6% of the largest size. They agree on the order of the charges' volumes.", "series_in_HSE06": {"hydrostatic_pressure": {"volume_change_%": [-1.5, 0.0, 1.5], "pressure_GPa": [3.6, 0.0, -3.38], "band_gap_eV": [3.153, 3.146, 3.138], "charge_+1": {"change_in_formation_energy_meV": [48, 0, -46], "the_same_at_the_conduction_band_meV": [55, 0, -54], "mean_distance_from_Ti_to_its_3_nearest_C_Å": [1.977, 1.985, 1.994], "mean_distance_from_N_to_its_3_nearest_Si_Å": [1.852, 1.862, 1.873]}, "charge_0": {"change_in_formation_energy_meV": [89, 0, -88], "mean_distance_from_Ti_to_its_3_nearest_C_Å": [2.042, 2.052, 2.062], "mean_distance_from_N_to_its_3_nearest_Si_Å": [1.818, 1.827, 1.836]}, "(+1/0)_above_the_valence_band_eV": [2.226, 2.185, 2.143]}, "biaxial_strain_on_(0 0 1)": {"strain_%": [-2.0, -1.0, 0.0, 1.0, 2.0], "stress_GPa": [-13.7, -6.58, 0.0, 6.06, 11.62], "volume_change_per_unit_strain": 1.8, "band_gap_eV": [2.986, 3.073, 3.146, 3.145, 3.042], "rise_of_the_valence_top_beyond_its_mean_slope_meV": [13, 3, 0, 64, 161], "charge_+1": {"change_in_formation_energy_meV": [291, 146, 0, -86, -142], "the_same_at_the_conduction_band_meV": [131, 73, 0, -87, -246], "mean_distance_from_Ti_to_its_3_nearest_C_Å": [1.964, 1.974, 1.985, 1.997, 2.008], "mean_distance_from_N_to_its_3_nearest_Si_Å": [1.845, 1.854, 1.862, 1.871, 1.88]}, "charge_0": {"change_in_formation_energy_meV": [344, 175, 0, -180, -362], "mean_distance_from_Ti_to_its_3_nearest_C_Å": [2.024, 2.038, 2.052, 2.066, 2.079], "mean_distance_from_N_to_its_3_nearest_Si_Å": [1.811, 1.819, 1.827, 1.835, 1.843]}, "(+1/0)_above_the_valence_band_eV": [2.238, 2.214, 2.185, 2.09, 1.964]}, "uniaxial_stress_along_[1 0 0]_unless_another_is_named": {"strain_%": [-1.0, 0.0, 1.0], "stress_GPa": [-5.12, 0.0, 4.87], "volume_change_per_unit_strain": 0.71, "band_gap_eV": [3.04, 3.146, 3.069], "rise_of_the_valence_top_beyond_its_mean_slope_meV": [55, 0, 50], "charge_+1": {"direction": ["[0 1 0]", null, "[1 0 0]"], "change_in_formation_energy_meV": [74, 0, -28], "the_same_at_the_conduction_band_meV": [-32, 0, -105], "mean_distance_from_Ti_to_its_3_nearest_C_Å": [1.98, 1.985, 1.989], "mean_distance_from_N_to_its_3_nearest_Si_Å": [1.854, 1.862, 1.863]}, "charge_0": {"direction": ["[0 1 0]", null, "[1 0 0]"], "change_in_formation_energy_meV": [51, 0, -86], "mean_distance_from_Ti_to_its_3_nearest_C_Å": [2.046, 2.052, 2.059], "mean_distance_from_N_to_its_3_nearest_Si_Å": [1.819, 1.827, 1.829]}, "(+1/0)_above_the_valence_band_eV": [2.162, 2.185, 2.127]}}, "run_times": ["HSE06 relaxation and search for lower states of the perfect supercell, in the DFT code (400 atoms): 40 s on one H200.", "HSE06 relaxation and search for lower states, in the DFT code, 2 runs (400 atoms): 49 to 90 s each on one H100.", "HSE06 relaxations and searches for lower states under strain of the perfect supercell, in the DFT code, 2 runs (400 atoms): 72 to 77 s each on one H200.", "HSE06 relaxations and searches for lower states under strain of the perfect supercell, in the DFT code, 2 runs (400 atoms): 73 to 140 s each on one H100.", "HSE06 relaxations and searches for lower states under strain, in the DFT code, 2 runs (400 atoms): 331 to 610 s each on one H100.", "DD-r²SCAN relaxation and search for lower states of the perfect supercell, in the DFT code (400 atoms): 55 s on one H200.", "DD-r²SCAN relaxation and search for lower states, in the DFT code, 2 runs (400 atoms): 65 to 114 s each on one H100.", "r²SCAN relaxation and search for lower states of the perfect supercell, in the DFT code (400 atoms): 135 s on 16 vCPUs (AMD EPYC).", "r²SCAN relaxation and search for lower states, in the DFT code, 2 runs (400 atoms): 404 to 702 s each on 16 vCPUs (Intel Xeon 6975P-C, Intel Xeon Platinum 8488C)."]}